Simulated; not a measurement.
{"series": "The size of Ag on a site of Ge in crystals with a gap, at the charge +1", "what_changes": "the host", "about": "These values are gathered from the members' own records, and the series may have further members that aren't given here. A pair of members is compared in the methods that have both. The methods disagree on it if two put it in opposite orders, each by more than any stated margin, and it's otherwise too close to tell if one is within that margin. Signs are counted likewise. A percentage is null where the mean size is within the margin. Agreement between methods doesn't show that they're right.", "quantities": [{"quantity": "the relaxation volume with the Fermi level tied to the conduction band's edge, in Å³", "methods_and_checks": ["Plane-wave PAW DFT, from supercells' stresses, with each method on its own lattice. Against measurements, and as a share of their mean size, HSE06 missed the volumes of 12 dopants in Si, Ge, GaAs and diamond by 20% on average, the pressure shifts of 16 levels in Si, Ge, GaAs and InP by 19%, and the traceless dipoles of 6 defects in Si and diamond by 26%, with every clear sign right. Most of those levels' shifts are largely the band's own. No other host was checked, and so no oxide or nitride."], "members": [{"member": "germanium", "note": "This volume may depend on the supercell."}, {"member": "rutile GeO2", "HSE06": 13.5, "DD-r²SCAN": 13.2, "r²SCAN": 13.9}]}]}